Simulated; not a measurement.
{"formula": "FrSmO2", "space_group": "R-3m", "property": "effective masses", "method": {"name": "r²SCAN without spin–orbit coupling or phonons, as the bare bands' conductivity masses, averaged over each edge's carriers at 300 K", "program": "Our DFT code and BoltzTraP2 26.3.1", "known_error": "We have no test with 4f electrons in the core, and in our tests against HSE06 with spin–orbit coupling, r²SCAN's mean masses were 8% off for the electrons of 12 semiconductors and 13% off for the holes of nine, which were mostly too light."}, "notes": ["A carrier's mass is the harmonic mean over directions.", "The distance to the next band is the least at one k-point, among the states within 0.1 eV of the edge.", "Spin–orbit coupling on its heavy atoms can change the masses markedly.", "Real 4f levels, which are left out, can lie within the gap, and then take the place of a band edge.", "Coordinates of k are in the reciprocal axes of the conventional cell.", "The remaining notes are on the crystal's structure and ground state.", "Nearly all the compounds of Fr from which the hull is built are copies of like elements' compounds, so a missing competing phase is likelier than usual.", "Sm is calculated as trivalent, with its 4f electrons held in the core, so their moment and levels are left out. Its PAW file is pslibrary's, regenerated with an added f projector that was set by agreement with VASP.", "Sm's empty 4f level may really lie below the conduction band, and narrow the gap.", "The gap in r²SCAN is usually too narrow, unless a real 4f level lies inside it.", "The ground state's values with spin–orbit coupling are our DFT code's without it, plus the changes that VASP finds in r²SCAN, since our DFT code can't add it with our PAW files that hold 4f electrons in the core."], "values": {"electron_mass_mₑ": 0.44, "electron_masses_by_direction_mₑ": {"in the ab plane": 0.37, "along c": 0.72}, "electron_density_of_states_mass_mₑ": 1.1, "effective_density_of_conduction_states_at_300_K_per_cm3": 2.9e+19, "conduction_bottom_at": "zone-boundary point k = (0, 0.5, 1)", "distance_to_the_next_conduction_band_eV": 2.57, "hole_mass_mₑ": 1.6, "hole_masses_by_direction_mₑ": {"in the ab plane": 2.4, "along c": 0.96}, "hole_density_of_states_mass_mₑ": 1.8, "effective_density_of_valence_states_at_300_K_per_cm3": 6.2e+19, "valence_top_at": "Γ", "distance_to_the_next_valence_band_eV": 0.08}, "structure": {"cell": {"a": 3.659, "c": 21.028}, "sites": [["Fr", "3a", 0, 0, 0], ["Sm", "3b", 0, 0, 0.5], ["O", "6c", 0, 0, 0.2211]], "relaxed_in": "r²SCAN", "starting_structure": "a guess, made by putting other elements into another crystal's structure, with its cell estimated from like compounds, by learned potentials and a fit to DFT's volumes"}, "ground_state": {"method": "r²SCAN", "program": "our DFT code", "energy_above_hull_meV_per_atom": 2, "magnetic_order_without_4f_moments": "none"}, "run_times": {"this_property": ["Our DFT code, r²SCAN single point with band energies, 6 runs (4 atoms, 196 k-points): from 7 s (bands at 75 k-points) to 19 s (bands at 320 k-points) on 4 vCPUs (Intel Xeon), summing to 78 s.", "BoltzTraP2, band interpolation and Boltzmann transport (4 atoms, 4 bands, 661 irreducible k-points): 60 s on 4 vCPUs (AMD EPYC).", "Together these used 9.2 vCPU-minutes."]}}